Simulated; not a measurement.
{"formula": "Ac2Ta2O7Cl2", "space_group": "C2/m", "property": "orbital make-up of the electronic states", "method": {"name": "r²SCAN, with Löwdin's projections of the states", "program": "our DFT code", "known_error": "In our tests on 61 crystals, our DFT code and VASP agreed within 0.05 eV on a centre and 1 point on a share nine times in ten, but another choice of orbitals often changes a share by 10 to 60% of itself, and typically moves a centre by 0.1 eV, or by 0.3 for an early metal's d and 0.7 for a metal's p."}, "notes": ["Our DFT code projects the states on free atoms' orbitals, made orthogonal by Löwdin's method, and our own script averages over energy, so counts and shares are approximate.", "A shell's centre is the mean energy of the middle 80% of its filled states, over all its element's atoms, and its marks are the means around their 10% and 90% points. Its count includes its share of the bonds, so a formally empty shell has one too.", "What a shell has below the lowest energy that is counted, as in the 2s bands of N, O and F, is left out, so its count can be short.", "Energies are from the valence-band top, and states are counted down to −12 eV. A shell may have gaps between its marks, so its centre is a mean and needn't be a level. Weight in a distant band can pull a mark far out, and the centre too.", "The shares of the highest filled and the lowest empty state are means over any states that are degenerate with them. Those within 0.3 eV can differ, since a flatter band nearby can outweigh that state.", "The rest of the states lies in shells that aren't named, such as most elements' outer s, or in no orbital, as between the atoms. Most metals' empty p shells aren't projected on, so their neighbours' counts and shares take in part of that weight.", "The d shell of Ac is wide enough to take in part of the neighbours' states, so its weight in the filled states can be too high.", "The f shell of Ac is empty in the free atom, so its count is mixed in from other states, and its weight in the filled states depends much on the projection.", "These states are calculated without spin–orbit coupling, which would split Ta 5d.", "The remaining notes are on the crystal's structure and ground state.", "In a wide-gap oxide of Ti, V, Nb, Ta, Mo or W, the gap in r²SCAN is typically 0 to 15% below the measured edge of absorption, by our tests."], "structure": {"cell": {"a": 15.77, "b": 4.001, "c": 7.088, "beta": 112.62}, "sites": [["Ac", "4i", 0.3134, 0, 0.3344], ["Ta", "4i", 0.0328, 0, 0.29], ["O", "2a", 0, 0, 0], ["O", "4i", 0.0768, 0, 0.649], ["O", "4i", 0.1667, 0, 0.4185], ["O", "4i", 0.4611, 0, 0.6776], ["Cl", "4i", 0.3244, 0, 0.9272]], "relaxed_in": "r²SCAN", "starting_structure": "a guess, made by putting other elements into another crystal's structure, and relaxing or resizing it with learned potentials"}, "values": {"filled_shells": {"Ac 6d": {"electrons_per_atom": 1.1, "centre_eV": -2.43, "lower_mark_eV": -4.1, "upper_mark_eV": -1.0}, "Ac 5f": {"electrons_per_atom": 0.4, "centre_eV": -1.91, "lower_mark_eV": -4.0, "upper_mark_eV": -0.6}, "Ta 5d": {"electrons_per_atom": 2.3, "centre_eV": -3.51, "lower_mark_eV": -5.0, "upper_mark_eV": -1.8}, "O 2p": {"electrons_per_atom": 4.8, "centre_eV": -2.11, "lower_mark_eV": -4.3, "upper_mark_eV": -0.5}, "Cl 3p": {"electrons_per_atom": 5.3, "centre_eV": -1.51, "lower_mark_eV": -2.8, "upper_mark_eV": -0.6}}, "shares_within_0.3_eV_of_the_valence_band_top_percent": {"O 2p": 79, "Cl 3p": 16, "Ac 5f": 1, "Ac 6d": 1, "Ta 5d": 1, "the rest": 3}, "shares_within_0.3_eV_of_the_conduction_band_bottom_percent": {"Ta 5d": 87, "O 2p": 9, "Ac 5f": 1, "Ac 6d": 1, "the rest": 2}, "shares_of_the_highest_filled_state_percent": {"O 2p": 95, "Cl 3p": 1, "Ac 5f": 1, "the rest": 2}, "shares_of_the_lowest_empty_state_percent": {"Ta 5d": 84, "O 2p": 11, "Ac 5f": 2, "Ac 6d": 1, "the rest": 2}}, "ground_state": {"method": "r²SCAN", "program": "our DFT code", "energy_above_hull_meV_per_atom": 23, "magnetic_order": "none"}, "run_times": {"this_property": ["Our DFT code, r²SCAN single point with density of states (13 atoms, 196 k-points, 1,764-point k-mesh for the density of states): 86 s on 16 vCPUs (Intel Xeon)."]}}